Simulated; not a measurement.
{"formula": "MnFe2Rh3", "space_group": "P4/mmm", "property": "magnetic ground state among collinear orders", "method": {"name": "r²SCAN", "program": "dft", "known_error": "On metals of V to Ni other than oxides and halides in our tests, it told rightly whether a magnet has a net moment or is an antiferromagnet in 82 of 96, made strong magnets' net moments 14% too large on average, and gave moments to 13 of 22 that have no magnetic order. Its competing phases and elements may have used any of our builds. Put on one zero, their energies agreed within 0.13 meV per atom in nine of ten, but about one magnetic run in fifty ended in another state."}, "notes": ["The moments are spins alone, and a site's is that within a sphere whose radius is about 0.4 of its atom's shortest bond.", "A label such as Rh1 counts that element's sites, in the structure's order.", "Moments that are too large can reverse the polarisation's sign, as they do in iron.", "In our tests r²SCAN made most magnetic metals' net moments too large, a few by over half. A weak moment can be several times too large, and even a large one may not be real."], "caution": "Some of these results are doubtful; see the notes after them.", "structure": {"cell": {"a": 3.01, "c": 9.094}, "sites": [["Mn", "1a", 0, 0, 0], ["Fe", "2g", 0, 0, 0.333], ["Rh", "1d", 0.5, 0.5, 0.5], ["Rh", "2h", 0.5, 0.5, 0.1762]], "relaxed_in": "r²SCAN", "starting_structure": "a guess, made by putting other elements into another crystal's structure, and relaxing or resizing it with learned potentials"}, "values": {"magnetic_order": "ferromagnetic", "kind_of_order_is_decided_in_this_method": true, "net_moment_μB_per_formula_unit": 13.84, "magnetisation_T": 1.96, "site_moments_μB": {"Mn": 3.99, "Fe": 3.49, "Rh1": 1.12, "Rh2": 1.0}, "spin_polarisation_at_fermi_level_percent": -19, "list_of_orders": [{"order": "parallel spins", "energy_meV_per_magnetic_atom": 0}, {"order": "Fe opposed to Mn (spins opposed in none of the Mn–Mn pairs at 3.01 Å, all of the Fe–Mn pairs at 3.03 Å and none of the Fe–Fe pairs at 3.04 Å)", "energy_meV_per_magnetic_atom": 59}, {"order": "spins opposed in none of the Mn–Mn pairs at 3.01 Å, none of the Fe–Mn pairs at 3.03 Å and all of the Fe–Fe pairs at 3.04 Å", "energy_meV_per_magnetic_atom": 78}, {"order": "spins opposed in all of the Mn–Mn pairs at 3.01 Å, all of the Fe–Mn pairs at 3.03 Å and all of the Fe–Fe pairs at 3.04 Å", "energy_meV_per_magnetic_atom": 138}]}, "ground_state": {"method": "r²SCAN", "program": "dft", "energy_above_hull_meV_per_atom": 0}, "notes_on_the_results": {"notes": ["By their coarse meshes of k-points, the list's energies can be several meV off.", "The polarisation is averaged over about 0.1 eV, and is negative since it favours the minority spin.", "This is the lowest state found from 14 collinear starts. The list's distances and energies, per Mn or Fe atom, are from rougher runs with fewer k-points, on the structure relaxed from parallel spins. With the two compared states relaxed and with the full k-points, the best other state lies 56 meV per Mn or Fe atom higher. The list leaves out further states, from +97 up.", "The ground state leaves out spin–orbit coupling, which is strong on Rh, and can change or remove the moments, and with them the order and any gap."]}}